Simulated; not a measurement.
{"material": "amorphous Si₅₀Sc₂₆Sr₁₈Ta₆ oxynitride with 37% N", "family": "silicate, aluminate and oxynitride glasses", "design": {"Al": 0, "Mg": 0, "Sr": 18, "La": 0, "Y": 0, "Sc": 26, "Ta": 6, "Ti": 0, "nitrogen": 37}, "nominal_atomic_percent": {"Si": 20.4, "Sc": 10.61, "Sr": 7.34, "Ta": 2.45, "O": 37.3, "N": 21.91}, "method": "One small cell of this glass, which a learned potential quenched from the melt. r²SCAN in the DFT code relaxed the atoms without spin, in a cell whose volume the potential had set, and HSE06 was run on the result. A gap lies between a cell's highest filled and lowest empty levels at Γ, so tail and defect states count. The formation energy is from the elements' crystals and O₂ and N₂ molecules, with no correction. The quench is many orders of magnitude faster than any real melt's, and the glass has no hydrogen or pores, so a deposited film may be denser or lighter. This composition may crystallise, unmix or lose nitrogen when it is really melted.", "check_against_measurements": "None of these values has been checked against measurements.", "atoms_in_the_cell": {"N": 17, "O": 29, "Sc": 9, "Si": 15, "Sr": 6, "Ta": 2}, "shows_crystalline_order": false, "formation_energy_ev_per_atom": -2.505, "r2scan_gap_ev": 3.185, "hse06_gap_ev": 4.161, "relaxation": {"converged": true, "steps": 9, "energy_change_ev": -0.209, "largest_force_left_ev_per_angstrom": 0.053}, "structure_from_the_learned_potential": {"cubic_cell_side_angstrom": 10.149, "positions_angstrom": {"N": [[8.595, 3.253, 4.39], [2.42, 1.585, 9.458], [9.143, 0.84, 5.896], [9.928, 3.85, 8.923], [2.868, 1.398, 5.995], [1.57, 3.755, 6.584], [2.662, 6.055, 2.459], [7.768, 0.72, 8.645], [2.127, 6.257, 5.248], [1.872, 3.917, 0.856], [8.08, 6.073, 9.164], [0.643, 4.832, 3.222], [10.117, 0.569, 0.184], [6.116, 7.932, 8.418], [7.283, 3.61, 7.963], [3.123, 3.875, 4.374], [3.554, 7.529, 7.067]], "O": [[8.496, 8.133, 7.135], [6.7, 9.635, 3.533], [7.564, 0.275, 1.18], [6.388, 6.54, 1.183], [8.452, 8.517, 9.815], [5.07, 5.838, 3.682], [1.245, 8.699, 5.487], [9.011, 3.546, 1.66], [4.643, 8.207, 2.194], [5.517, 2.007, 9.381], [1.263, 9.516, 8.188], [0.41, 6.467, 0.953], [5.753, 3.177, 4.082], [8.311, 5.691, 3.081], [5.166, 4.681, 6.062], [3.754, 6.822, 10.034], [8.89, 8.428, 2.496], [1.555, 5.875, 8.111], [3.753, 3.785, 8.532], [3.587, 8.578, 4.472], [6.164, 1.658, 6.747], [4.8, 4.438, 0.93], [5.777, 8.936, 5.934], [4.325, 9.887, 8.049], [9.341, 5.151, 6.929], [4.189, 1.818, 1.626], [9.09, 0.815, 3.197], [0.915, 2.064, 4.403], [2.28, 9.137, 0.292]], "Sc": [[8.42, 6.725, 1.212], [5.459, 7.992, 4.02], [3.838, 1.699, 7.789], [0.989, 0.298, 6.403], [0.244, 2.707, 0.341], [7.587, 9.958, 6.705], [2.287, 7.637, 8.87], [3.144, 5.176, 6.857], [7.015, 3.346, 5.806]], "Si": [[0.63, 4.572, 7.659], [1.325, 5.314, 1.644], [6.76, 2.029, 8.309], [4.968, 8.547, 7.347], [4.769, 4.423, 4.474], [9.423, 1.766, 4.514], [2.096, 2.765, 5.362], [8.557, 0.029, 9.956], [7.774, 7.63, 8.526], [1.477, 0.175, 9.623], [8.542, 4.663, 8.38], [9.161, 4.295, 3.139], [8.064, 9.812, 2.67], [2.656, 7.822, 5.581], [2.142, 5.267, 3.914]], "Sr": [[6.583, 2.89, 1.711], [5.597, 5.451, 8.88], [4.482, 0.931, 4.1], [9.542, 6.9, 5.215], [1.381, 8.532, 2.402], [5.04, 9.695, 0.257]], "Ta": [[3.458, 3.004, 0.284], [4.503, 6.368, 1.572]]}}, "structure_relaxed_by_dft": {"cubic_cell_side_angstrom": 10.149, "positions_angstrom": {"N": [[8.603, 3.243, 4.412], [2.405, 1.558, 9.462], [9.168, 0.805, 5.902], [9.916, 3.831, 8.914], [2.881, 1.425, 5.981], [1.519, 3.783, 6.541], [2.679, 6.052, 2.445], [7.738, 0.71, 8.669], [2.092, 6.328, 5.222], [1.889, 3.888, 0.871], [8.054, 6.065, 9.186], [0.663, 4.806, 3.245], [10.124, 0.546, 0.159], [6.094, 7.93, 8.452], [7.267, 3.618, 7.985], [3.141, 3.948, 4.459], [3.554, 7.565, 7.048]], "O": [[8.476, 8.141, 7.164], [6.703, 9.646, 3.545], [7.576, 0.263, 1.192], [6.4, 6.49, 1.237], [8.442, 8.505, 9.831], [5.074, 5.878, 3.686], [1.254, 8.747, 5.443], [9.049, 3.501, 1.677], [4.638, 8.214, 2.176], [5.5, 2.034, 9.401], [1.282, 9.477, 8.157], [0.388, 6.424, 0.997], [5.748, 3.208, 4.093], [8.335, 5.659, 3.071], [5.227, 4.744, 6.065], [3.745, 6.828, 10.019], [8.886, 8.408, 2.526], [1.551, 5.862, 8.078], [3.736, 3.754, 8.483], [3.588, 8.631, 4.459], [6.185, 1.663, 6.761], [4.742, 4.449, 0.921], [5.82, 8.868, 5.939], [4.366, 9.906, 8.017], [9.304, 5.172, 6.943], [4.22, 1.823, 1.628], [9.086, 0.806, 3.209], [0.924, 2.017, 4.423], [2.279, 9.09, 0.251]], "Sc": [[8.413, 6.719, 1.224], [5.442, 8.011, 4.025], [3.833, 1.688, 7.777], [0.999, 0.309, 6.387], [0.275, 2.695, 0.333], [7.596, 9.967, 6.721], [2.29, 7.619, 8.83], [3.099, 5.142, 6.796], [7.02, 3.348, 5.842]], "Si": [[0.594, 4.572, 7.646], [1.334, 5.284, 1.662], [6.746, 2.035, 8.338], [4.986, 8.542, 7.35], [4.8, 4.471, 4.495], [9.417, 1.748, 4.53], [2.095, 2.778, 5.35], [8.556, 0.017, 9.967], [7.748, 7.621, 8.553], [1.469, 0.137, 9.598], [8.528, 4.664, 8.4], [9.181, 4.267, 3.151], [8.069, 9.803, 2.678], [2.66, 7.867, 5.568], [2.151, 5.305, 3.917]], "Sr": [[6.563, 2.958, 1.718], [5.574, 5.438, 8.836], [4.449, 0.976, 4.051], [9.587, 6.92, 5.258], [1.392, 8.439, 2.362], [5.037, 9.753, 0.229]], "Ta": [[3.467, 2.998, 0.258], [4.51, 6.389, 1.538]]}}, "run_times": ["a learned potential's quench at 7 K/ps in LAMMPS, 4 melts to a run, 4 runs (400 to 402 atoms): 2,667 to 4,783 s each on 4 vCPUs (AMD EPYC, Intel Xeon).", "a learned potential's quench of 6 small cells in LAMMPS (81 atoms): 256 s on 4 vCPUs (AMD EPYC).", "r²SCAN relaxation, 6 runs (78 to 81 atoms): 80 to 115 s each on 16 vCPUs (Intel Xeon).", "r²SCAN single point, 6 runs (78 to 81 atoms): 8 to 22 s each on 16 vCPUs (Intel Xeon).", "HSE06 single point, 6 runs (78 to 81 atoms): 22 to 30 s each on 16 vCPUs (Intel Xeon)."]}